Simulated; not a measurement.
{"formula": "SeS", "space_group": "P1", "property": "effective masses", "method": {"name": "r²SCAN+rVV10 without spin–orbit coupling or phonons, as the bare bands' conductivity masses, averaged over each edge's carriers at 300 K", "program": "The DFT code and BoltzTraP2 26.3.1", "known_error": "In our tests against HSE06 with spin–orbit coupling, r²SCAN's mean masses were 8% off for the electrons of 12 semiconductors and 13% off for the holes of nine, which were mostly too light."}, "notes": ["A carrier's mass is the harmonic mean over directions.", "The distance to the next band is the least at one k-point, among the states within 0.1 eV of the edge.", "Coordinates of k are in the reciprocal axes of the conventional cell.", "The remaining notes are on the crystal's structure and ground state.", "The gap in r²SCAN+rVV10 is typically 20 to 30% too narrow, by our tests."], "caution": "Some of these results are doubtful; see the notes after them.", "structure": {"cell": {"a": 4.273, "b": 4.34, "c": 9.434, "alpha": 89.98, "beta": 90.27, "gamma": 118.15}, "sites": [["Se", "1a", 0, 0, 0], ["Se", "1a", 0.0042, 0.0058, 0.5108], ["Se", "1a", 0.7728, 0.2282, 0.1783], ["S", "1a", 0.5772, 0.8123, 0.8314], ["S", "1a", 0.5829, 0.811, 0.3437], ["S", "1a", 0.7697, 0.1977, 0.6795]], "relaxed_in": "r²SCAN+rVV10", "starting_structure": "a guess, made by putting other elements into another crystal's structure, and relaxing or resizing it with learned potentials"}, "values": {"electron_mass_mₑ": 0.71, "electron_masses_by_direction_mₑ": {"at 2° from the normal to the ab plane": 0.46, "at 5° from [1−10]": 0.74, "at 4° from [110]": 1.4}, "electron_density_of_states_mass_mₑ": 1.4, "effective_density_of_conduction_states_at_300_K_per_cm3": 4.3e+19, "conduction_bottom_at": "near k = (0.33, 0.32, 0)", "distance_to_the_next_conduction_band_eV": 0.04, "hole_mass_mₑ": 0.6, "hole_masses_by_direction_mₑ": {"at 5° from [011]": 0.35, "at 15° from a": 0.64, "at 18° from the normal to the ac plane": 1.7}, "hole_density_of_states_mass_mₑ": 1.7, "effective_density_of_valence_states_at_300_K_per_cm3": 5.6e+19, "valence_top_at": "zone-boundary point k = (0.5, −0.5, 0)", "distance_to_the_next_valence_band_eV": 0.84}, "ground_state": {"method": "r²SCAN+rVV10", "program": "dft", "energy_above_hull_meV_per_atom": 42, "magnetic_order": "none"}, "notes_on_the_results": {"notes": ["HSE06 puts the conduction bottom at Γ, so the electrons' masses may differ from these."]}, "run_times": {"this_property": ["r²SCAN+rVV10 single point with band energies, 5 runs (6 atoms, 60 k-points): from 8 s (bands at 256 k-points) to 11 s (bands at 320 k-points) on 16 vCPUs (AMD EPYC), summing to 49 s.", "r²SCAN+rVV10 single point with band energies (6 atoms, 60 k-points, bands at 1 k-point): 8 s on 4 vCPUs (AMD EPYC).", "BoltzTraP2, band interpolation and Boltzmann transport (6 atoms, 5 bands, 719 irreducible k-points): 13 s on 4 vCPUs (AMD EPYC).", "Together these used 14 vCPU-minutes."]}}